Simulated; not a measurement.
{"material": "P6₃/mmc MoS₂(0001) on C2/m BiS₂(110)", "family": "junctions of semiconductors and insulators", "design": {"substrate": "BiS2", "film": "MoS2", "fit": 1}, "method": "One abrupt interface between two stoichiometric slabs in vacuum, at 0 K, with the film strained to the substrate. Indices are on the axes of each space group's standard setting. Each crystal was relaxed beforehand in r²SCAN+rVV10 in VASP. The learned potential PET-MAD ranked its faces and endings, and with D3 chose the arrangement, and but for magnetic metals and some other magnets set the film's thinning and inner displacements and each slab's far face, which DFT holds as they are. r²SCAN+rVV10 in our DFT code (PAW, 480 eV, dipole correction) relaxed up to 6 Å on each side of the interface, and the same atoms of each slab alone, for up to three pairs of endings. The values are those of the pair with the highest work of separation less the cost of its two cuts, which is the potential's less what the bare slabs gain in DFT. Band edges are those of the unstrained bulk crystals in HSE06, plus any spin–orbit shift, lined up by the atoms' potentials in each slab's middle, and followed to the interface along any field there. The spin–orbit shifts of BiS₂ are HSE06's own, on that build. They're how far the whole zone's edges move, against the mean potential, when the coupling is turned on. The spin–orbit shifts of MoS₂ are from r²SCAN in VASP.", "check_against_measurements": {"summary": "The valence offsets were compared with published measurements on 103 pairs, whatever face was measured, and the conduction offsets on 40, many of them derived from measured gaps. They were 0.91 and 0.93 eV off (root mean square). Half of the valence offsets were within 0.38 eV, but 19 missed by over 1 eV, and the worst by 3.9 eV. Sorted afterwards, those with a face that is said to be made neutral by a partly filled plane, or with a warning of a field, did no better than predicting no change, and those with a gap of over 6 eV were about 1.2 eV off. The work and the dipole are unchecked. About a fifth of the library was added after this comparison: most of its magnets, ordered alloys and semimetals, every crystal of over 24 atoms, and those with Pr, Nd or a noble gas.", "properties": {"valence offset": {"bar": "missed, with a mean error in a change of 0.92 eV, against a bar of 0.35 and 1.76 for predicting no change", "least_change_taken_as_resolved": "0.95 eV"}, "conduction offset": {"bar": "missed, with a mean error in a change of 0.70 eV, against a bar of 0.35 and 1.42 for predicting no change", "least_change_taken_as_resolved": "0.95 eV"}}}, "known_limit": "Our DFT code often warns that a k-mesh, which is shifted off Γ, lacks the crystal's symmetry. For 107 bulk crystals with that warning, the HSE06 gaps were within 0.1 eV of VASP's. Its effect on the slabs is untested.", "warnings": ["Nothing tests how far the two crystals would react in time, or whether this interface could be grown. Other faces, endings or oxygen contents can give very different values."], "caution": "Some of these results are doubtful; see the notes after them.", "substrate": {"formula": "BiS2", "space_group": "C2/m", "lattice_lengths_A": [15.838, 4.023, 11.448], "face": "(110)", "cells_in_the_ending": 1, "outer_planes_before_relaxing": "BiS, Bi at 0.4 Å, S at 0.7 Å, S₂ at 1.3 Å", "on_the_relaxed_bare_face": "each element's outermost atom lies at a depth of 0.0 Å for S and 0.3 Å for Bi", "hse06_gap_eV": 1.23, "r2scan_rvv10_gap_without_spin_orbit_coupling_eV": 1.36, "spin_orbit_coupling_included": true, "bare_ionisation_energy_eV": 5.28, "bare_electron_affinity_eV": 4.05}, "film": {"formula": "MoS2", "space_group": "P6_3/mmc", "lattice_lengths_A": [3.175, 3.175, 12.402], "face": "(0001)", "cells_in_the_ending": 1, "outer_planes_before_relaxing": "S, Mo at 1.6 Å", "on_the_relaxed_bare_face": "each element's outermost atom lies at a depth of 0.0 Å for S and 1.6 Å for Mo", "note": "The lattice lengths are the unstrained crystal's, and the bare levels the strained film's.", "hse06_gap_eV": 1.45, "r2scan_rvv10_gap_without_spin_orbit_coupling_eV": 1.01, "spin_orbit_coupling_included": true, "bare_ionisation_energy_eV": 5.63, "bare_electron_affinity_eV": 4.19}, "fit": "9 cells of MoS₂(0001) on 1 of BiS₂(110), with [5-4-10] along [1-10], in 75.6 Å² and 180 atoms; the film is strained by +0.0% and −3.8% in the plane and +1.6% along its normal", "values": {"valence_offset_eV": -0.28, "conduction_offset_eV": -0.07, "work_of_separation_J_per_m2": 0.32, "shortest_distance_across_A": 3.22, "interface_dipole_eV": 0.07, "alignment": "between types I and II, as the two conduction edges are nearly level"}, "standard_errors": {}, "definitions": {"valence_offset_eV": "The film's valence edge less the substrate's.", "conduction_offset_eV": "The film's conduction edge less the substrate's.", "work_of_separation_J_per_m2": "The energy to part the interface into two relaxed slabs, with the film still strained.", "shortest_distance_across_A": "The shortest distance between an atom of the substrate and one of the film.", "interface_dipole_eV": "How far joining raises the film's levels against the substrate's, from where a common vacuum level puts them."}, "search": ["the learned potential PET-MAD, with D3's dispersion, relaxed 32 placings, and has a work of separation of 0.37 J/m² for this one", "BiS₂ ends, before relaxing and in one cell of its face, in BiS, Bi at 0.4 Å, S at 0.7 Å, S₂ at 1.3 Å", "MoS₂ ends, before relaxing and in one cell of its face, in S, Mo at 1.6 Å"], "other_endings": [], "bonding": "shortest distance across 3.22 Å (S–S, the film's atom first); contacts within 1.17 times their covalent radii and 0.7 Å of both atoms' shortest: none", "structure": {"cell_A": [[8.17, 0.0, 0.0], [-1.435, 9.256, 0.0], [0.0, 0.0, 60.48]], "symbols": "Bi S Bi S S S S S S Bi S Bi Bi S Bi S S S S S S Bi S Bi Bi S Bi S S S S S S Bi S Bi Bi S Bi S S S S S S Bi S Bi Bi S Bi S S S S S S Bi S Bi Bi S Bi S S S S S S Bi S Bi S Mo S S Mo S S Mo S S Mo S S Mo S S Mo S S Mo S S Mo S S Mo S S Mo S S Mo S S Mo S S Mo S S Mo S S Mo S S Mo S S Mo S S Mo S S Mo S S Mo S S Mo S S Mo S S Mo S S Mo S S Mo S S Mo S S Mo S S Mo S S Mo S S Mo S S Mo S S Mo S S Mo S S Mo S S Mo S S Mo S", "substrate_atoms": 72, "positions_from_the_learned_potential_A": [[3.32, 8.25, 7.29], [6.83, 2.93, 7.01], [-0.18, 5.08, 7.55], [3.59, 1.16, 7.61], [-1.16, 8.55, 8.01], [3.64, 4.67, 8.54], [1.84, 3.64, 8.58], [5.24, 8.96, 8.95], [1.82, 7.22, 9.1], [5.51, 2.79, 9.26], [6.7, 5.24, 9.74], [2.11, 0.27, 9.84], [4.21, 7.1, 10.85], [-0.26, 2.04, 10.96], [0.84, 4.35, 11.2], [4.59, 0.17, 11.45], [-0.13, 7.68, 11.9], [4.61, 3.75, 12.13], [2.82, 2.74, 12.4], [6.14, 8.15, 12.56], [2.8, 6.32, 13.08], [6.61, 2.08, 13.41], [-0.49, 4.47, 13.58], [1.8, 8.63, 13.77], [5.19, 6.39, 14.59], [0.73, 1.3, 14.78], [1.8, 3.69, 14.95], [4.18, 8.7, 15.28], [0.84, 6.87, 15.8], [5.6, 3.03, 15.96], [3.81, 2.02, 16.23], [-1.04, 7.43, 16.39], [3.79, 5.6, 16.91], [7.6, 1.36, 17.24], [0.5, 3.74, 17.41], [2.79, 7.91, 17.61], [6.18, 5.67, 18.42], [1.72, 0.58, 18.61], [2.79, 2.97, 18.79], [5.17, 7.98, 19.11], [1.83, 6.15, 19.63], [6.59, 2.31, 19.79], [4.8, 1.3, 20.06], [-0.05, 6.71, 20.22], [4.78, 4.88, 20.74], [0.43, 0.64, 21.07], [1.49, 3.02, 21.24], [3.78, 7.19, 21.44], [7.17, 4.95, 22.25], [1.28, 9.12, 22.44], [3.78, 2.25, 22.62], [6.16, 7.26, 22.95], [2.82, 5.43, 23.46], [7.58, 1.59, 23.62], [5.76, 0.56, 23.74], [0.92, 5.91, 24.09], [5.8, 4.15, 24.55], [-0.04, 9.21, 24.84], [2.48, 2.28, 25.05], [4.75, 6.46, 25.2], [0.11, 4.07, 26.22], [2.27, 8.32, 26.2], [4.87, 1.52, 26.66], [7.17, 6.38, 26.85], [3.73, 4.63, 27.13], [0.36, 0.63, 27.52], [5.28, 8.88, 27.5], [1.94, 5.07, 28.02], [6.79, 3.17, 28.36], [0.98, 8.42, 28.44], [3.41, 1.46, 28.78], [5.69, 5.38, 28.77], [0.83, 1.85, 53.47], [1.95, 0.46, 51.9], [0.83, 1.85, 50.32], [1.96, 0.47, 47.27], [0.84, 1.85, 45.7], [1.96, 0.47, 44.13], [0.84, 1.84, 40.97], [1.96, 0.46, 39.4], [0.85, 1.84, 37.83], [1.98, 0.46, 34.79], [0.85, 1.84, 33.22], [1.97, 0.46, 31.65], [0.35, 4.93, 53.47], [1.47, 3.55, 51.9], [0.35, 4.93, 50.32], [1.48, 3.55, 47.27], [0.36, 4.94, 45.7], [1.48, 3.55, 44.13], [0.37, 4.93, 40.97], [1.49, 3.55, 39.4], [0.37, 4.93, 37.83], [1.5, 3.54, 34.8], [0.39, 4.92, 33.23], [1.5, 3.53, 31.65], [3.23, 3.9, 53.47], [4.35, 2.52, 51.9], [3.23, 3.91, 50.32], [4.36, 2.52, 47.27], [3.24, 3.91, 45.7], [4.36, 2.53, 44.13], [3.25, 3.9, 40.97], [4.37, 2.52, 39.4], [3.25, 3.9, 37.83], [4.38, 2.51, 34.8], [3.26, 3.89, 33.23], [4.39, 2.53, 31.66], [6.11, 2.88, 53.47], [7.23, 1.49, 51.9], [6.11, 2.88, 50.32], [7.25, 1.5, 47.27], [6.13, 2.88, 45.7], [7.25, 1.5, 44.13], [6.13, 2.87, 40.97], [7.25, 1.49, 39.4], [6.13, 2.87, 37.83], [7.27, 1.48, 34.8], [6.15, 2.86, 33.23], [7.26, 1.48, 31.65], [-0.13, 8.02, 53.47], [0.99, 6.63, 51.9], [-0.13, 8.02, 50.32], [1.0, 6.64, 47.27], [-0.12, 8.02, 45.7], [1.0, 6.64, 44.13], [-0.11, 8.01, 40.97], [1.01, 6.63, 39.4], [-0.11, 8.01, 37.83], [1.02, 6.63, 34.8], [-0.1, 8.01, 33.22], [1.02, 6.62, 31.65], [2.75, 6.99, 53.47], [3.87, 5.61, 51.9], [2.75, 6.99, 50.32], [3.89, 5.61, 47.27], [2.76, 6.99, 45.7], [3.89, 5.61, 44.13], [2.77, 6.99, 40.97], [3.89, 5.6, 39.4], [2.77, 6.99, 37.83], [3.9, 5.6, 34.8], [2.78, 6.99, 33.22], [3.9, 5.59, 31.66], [5.64, 5.96, 53.47], [6.76, 4.58, 51.9], [5.64, 5.96, 50.32], [6.77, 4.58, 47.27], [5.65, 5.96, 45.7], [6.77, 4.58, 44.13], [5.65, 5.96, 40.97], [6.77, 4.57, 39.4], [5.65, 5.96, 37.83], [6.79, 4.58, 34.8], [5.67, 5.96, 33.23], [6.8, 4.57, 31.67], [3.71, 0.82, 53.47], [3.4, 8.69, 51.9], [3.71, 0.82, 50.32], [3.41, 8.7, 47.27], [3.72, 0.82, 45.7], [3.41, 8.7, 44.13], [3.73, 0.81, 40.97], [3.41, 8.69, 39.4], [3.73, 0.81, 37.83], [3.43, 8.69, 34.79], [3.74, 0.81, 33.21], [3.43, 8.69, 31.64], [5.16, 9.05, 53.47], [6.28, 7.66, 51.9], [5.16, 9.05, 50.32], [6.29, 7.67, 47.27], [5.17, 9.05, 45.7], [6.29, 7.67, 44.13], [5.17, 9.04, 40.97], [6.3, 7.66, 39.4], [5.18, 9.04, 37.83], [6.31, 7.66, 34.79], [5.19, 9.04, 33.22], [6.31, 7.66, 31.65]], "relaxed_positions_A": [[3.32, 8.25, 7.29], [6.83, 2.93, 7.01], [-0.18, 5.08, 7.55], [3.59, 1.16, 7.61], [-1.16, 8.55, 8.01], [3.64, 4.67, 8.54], [1.84, 3.64, 8.58], [5.24, 8.96, 8.95], [1.82, 7.22, 9.1], [5.51, 2.79, 9.26], [6.7, 5.24, 9.74], [2.11, 0.27, 9.84], [4.21, 7.1, 10.85], [-0.26, 2.04, 10.96], [0.84, 4.35, 11.2], [4.59, 0.17, 11.45], [-0.13, 7.68, 11.9], [4.61, 3.75, 12.13], [2.82, 2.74, 12.4], [6.14, 8.15, 12.56], [2.8, 6.32, 13.08], [6.61, 2.08, 13.41], [-0.49, 4.47, 13.58], [1.8, 8.63, 13.77], [5.19, 6.39, 14.59], [0.73, 1.3, 14.78], [1.8, 3.69, 14.95], [4.18, 8.7, 15.28], [0.84, 6.87, 15.8], [5.6, 3.03, 15.96], [3.81, 2.02, 16.23], [-1.04, 7.43, 16.39], [3.79, 5.6, 16.91], [7.6, 1.36, 17.24], [0.5, 3.74, 17.41], [2.79, 7.91, 17.61], [6.18, 5.67, 18.42], [1.72, 0.58, 18.61], [2.79, 2.97, 18.79], [5.17, 7.98, 19.11], [1.83, 6.15, 19.63], [6.59, 2.31, 19.79], [4.8, 1.3, 20.06], [-0.05, 6.71, 20.22], [4.78, 4.88, 20.74], [0.43, 0.64, 21.07], [1.49, 3.02, 21.24], [3.78, 7.19, 21.44], [7.17, 4.95, 22.25], [1.28, 9.12, 22.44], [3.78, 2.25, 22.62], [6.16, 7.26, 22.95], [2.82, 5.43, 23.46], [7.58, 1.59, 23.62], [5.77, 0.56, 23.8], [0.93, 5.92, 24.12], [5.82, 4.16, 24.59], [-0.05, 9.23, 24.83], [2.48, 2.29, 25.06], [4.76, 6.49, 25.17], [0.12, 4.07, 26.22], [2.27, 8.32, 26.21], [4.87, 1.49, 26.64], [7.18, 6.4, 26.84], [3.71, 4.64, 27.1], [0.33, 0.64, 27.54], [5.26, 8.87, 27.53], [1.95, 5.1, 28.05], [6.78, 3.21, 28.39], [0.96, 8.43, 28.42], [3.4, 1.46, 28.79], [5.66, 5.42, 28.7], [0.84, 1.86, 53.56], [1.96, 0.48, 51.98], [0.84, 1.86, 50.41], [1.97, 0.48, 47.36], [0.85, 1.86, 45.79], [1.97, 0.48, 44.22], [0.86, 1.86, 41.06], [1.98, 0.47, 39.49], [0.86, 1.86, 37.92], [1.99, 0.46, 34.79], [0.86, 1.84, 33.22], [1.97, 0.45, 31.65], [0.36, 4.94, 53.56], [1.48, 3.56, 51.98], [0.36, 4.95, 50.41], [1.5, 3.57, 47.36], [0.37, 4.95, 45.79], [1.49, 3.57, 44.22], [0.38, 4.94, 41.06], [1.5, 3.56, 39.49], [0.38, 4.94, 37.92], [1.5, 3.53, 34.8], [0.39, 4.92, 33.23], [1.51, 3.54, 31.64], [3.24, 3.92, 53.56], [4.37, 2.53, 51.98], [3.25, 3.92, 50.41], [4.38, 2.54, 47.36], [3.26, 3.92, 45.79], [4.38, 2.54, 44.22], [3.26, 3.91, 41.06], [4.38, 2.53, 39.49], [3.26, 3.91, 37.92], [4.39, 2.51, 34.8], [3.26, 3.89, 33.23], [4.4, 2.52, 31.65], [6.13, 2.89, 53.56], [7.25, 1.5, 51.98], [6.13, 2.89, 50.41], [7.26, 1.51, 47.36], [6.14, 2.89, 45.79], [7.26, 1.51, 44.22], [6.14, 2.88, 41.06], [7.27, 1.5, 39.49], [6.15, 2.88, 37.92], [7.27, 1.48, 34.8], [6.15, 2.86, 33.23], [7.27, 1.49, 31.64], [-0.12, 8.03, 53.56], [1.0, 6.65, 51.98], [-0.12, 8.03, 50.41], [1.02, 6.65, 47.36], [-0.1, 8.03, 45.79], [1.02, 6.65, 44.22], [-0.1, 8.03, 41.06], [1.02, 6.64, 39.49], [-0.1, 8.03, 37.92], [1.03, 6.63, 34.8], [-0.1, 8.0, 33.23], [1.02, 6.62, 31.65], [2.77, 7.0, 53.56], [3.89, 5.62, 51.98], [2.77, 7.0, 50.41], [3.9, 5.62, 47.36], [2.78, 7.01, 45.79], [3.9, 5.62, 44.22], [2.78, 7.0, 41.06], [3.9, 5.62, 39.49], [2.79, 7.0, 37.92], [3.91, 5.6, 34.8], [2.78, 6.99, 33.22], [3.9, 5.59, 31.66], [5.65, 5.97, 53.56], [6.77, 4.59, 51.98], [5.65, 5.98, 50.41], [6.78, 4.59, 47.36], [5.66, 5.98, 45.79], [6.78, 4.6, 44.22], [5.67, 5.97, 41.06], [6.79, 4.59, 39.49], [5.67, 5.97, 37.92], [6.79, 4.57, 34.8], [5.67, 5.95, 33.23], [6.8, 4.57, 31.67], [3.72, 0.83, 53.56], [3.41, 8.7, 51.98], [3.72, 0.83, 50.41], [3.42, 8.71, 47.36], [3.74, 0.83, 45.79], [3.42, 8.71, 44.22], [3.74, 0.83, 41.06], [3.43, 8.7, 39.49], [3.74, 0.83, 37.92], [3.43, 8.69, 34.79], [3.75, 0.81, 33.21], [3.43, 8.68, 31.63], [5.17, 9.06, 53.56], [6.29, 7.68, 51.98], [5.17, 9.06, 50.41], [6.3, 7.68, 47.36], [5.18, 9.06, 45.79], [6.3, 7.68, 44.22], [5.19, 9.05, 41.06], [6.31, 7.67, 39.49], [5.19, 9.05, 37.92], [6.31, 7.66, 34.8], [5.19, 9.04, 33.22], [6.32, 7.65, 31.64]], "largest_force_eV_per_A": 0.027}, "notes_on_the_results": {"warnings": ["The comparison with measurements had no search of the whole zone, and took every spin–orbit shift from r²SCAN, so it doesn't test how the edges of BiS₂ are found here."]}, "run_times": ["structure search with the learned potential PET-MAD and D3 (180 atoms): 495 s on 16 vCPUs (AMD EPYC).", "r²SCAN+rVV10 potentials and edges of a bulk crystal in our DFT code, 2 runs (6 to 12 atoms): 5 to 11 s each on 16 vCPUs (Intel Xeon).", "HSE06 band edges of a bulk crystal in our DFT code, 2 runs (6 to 12 atoms): 6 to 14 s each on 16 vCPUs (AMD EPYC).", "r²SCAN+rVV10 relaxation of a slab in our DFT code, 3 runs (72 to 180 atoms): 42 to 337 s each on 16 vCPUs (Intel Xeon).", "r²SCAN+rVV10 single point of a slab in our DFT code, 3 runs (72 to 180 atoms): 43 to 200 s each on 16 vCPUs (Intel Xeon).", "HSE06 band edges of BiS₂, at listed points and over the zone, in our DFT code (12 atoms): 21 s on 16 vCPUs (AMD EPYC).", "HSE06 band edges of BiS₂ over the zone, without and with spin–orbit coupling, each started from r²SCAN, in our DFT code (12 atoms): 259 s on 16 vCPUs (Intel Xeon).", "HSE06 band edges of MoS₂, at listed points and over the zone, in our DFT code (6 atoms): 10 s on 16 vCPUs (AMD EPYC)."]}